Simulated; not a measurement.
{"series": "Wet etching by NH₂O⁻, with 3 further water molecules: SiF₃ bound to N", "what_changes": "the group that leaves", "about": "These values are gathered from the members' own records, and the series may have further members that aren't given here. A pair of members is compared in the methods that have both. The methods disagree on it if two put it in opposite orders, each by more than any stated margin, and it's otherwise too close to tell if one is within that margin. Signs are counted likewise. A percentage is null where the mean size is within the margin. Agreement between methods doesn't show that they're right.", "quantities": [{"quantity": "the free-energy barrier at 25 °C, in kJ/mol, as the largest rise from the separate reactants, their complex or an intermediate", "methods_and_checks": ["Each cluster is a free molecule, whose name gives the bond that breaks after a dash, or as atoms 1 and 2 of its SMILES, and one step's rate isn't a film's etch rate. The functionals' values are def2-TZVPD single points by PySCF 2.15.1, in SMD water unless another continuum is named, on B3LYP-D4's structures, which a learned potential proposed, and with B3LYP-D4's vibrations. Any CCSD(T) is Psi4 1.11's DLPNO, with MP2's correction to the basis limit and ωB97M-V's solvation. The separate reactants are the cluster alone, and the etchant with its waters, each at 1 mol/L but for water, which is pure. Every method's barrier is along the path whose top is the lowest found by ωB97M-V, though it may start from a minimum beside that path, and every method's highest free energy is on that same path, which needn't be the lowest by the other methods. These calculations missed their check against measurements. ωB97M-V's barriers are 13 kJ/mol (17%) off on average for molecules in water, and order 49 of 53 clearly different pairs rightly, but its differences are about as far off as the measured ones are large. Against films' etch rates it's 27 kJ/mol (30%) off for Si, Ge and their compounds, and 44 (54%) too low for metals' oxides. It orders only 24 of 35 clear pairs of films rightly, and wrongly makes nitride faster than silica in dilute HF, and Ge slower than Si in H₂O₂."], "members": [{"member": "SiF₃–NHSiH₃", "note": "Associative.", "ωB97M-V": 37.6, "PBE0-D3(BJ)": 43.5, "r²SCAN-D4": 41.4, "LC-ωPBE-D3(BJ)": 40.5, "CCSD(T)": 44.3, "ωB97M-V in C-PCM": 34.9}, {"member": "SiF₃–N(SiH₃)₂", "note": "Associative.", "ωB97M-V": 42.8, "PBE0-D3(BJ)": 50.4, "r²SCAN-D4": 41.4, "LC-ωPBE-D3(BJ)": 46.3, "ωB97M-V in C-PCM": 54.7}], "agreement": {"margin": 4.0, "all methods": {"on_each_member's_sign": {"agree": 2, "disagree": 0}, "on_each_pair's_order": {"agree": 0, "disagree": 0, "too_close_to_tell": 1}}, "PBE0-D3(BJ) against ωB97M-V": {"on_each_member's_sign": {"agree": 2, "disagree": 0}, "on_each_pair's_order": {"agree": 1, "disagree": 0}, "mean_difference": 6.75, "mean_absolute_difference_as_percent_of_the_mean_size": 16.8, "mean_absolute_difference_in_changes_between_members_as_percent_of_their_mean_size": 32.7}, "r²SCAN-D4 against ωB97M-V": {"on_each_member's_sign": {"agree": 2, "disagree": 0}, "on_each_pair's_order": {"agree": 0, "disagree": 0, "too_close_to_tell": 1}, "mean_difference": 1.2, "mean_absolute_difference_as_percent_of_the_mean_size": 6.5, "mean_absolute_difference_in_changes_between_members_as_percent_of_their_mean_size": 100.0}, "LC-ωPBE-D3(BJ) against ωB97M-V": {"on_each_member's_sign": {"agree": 2, "disagree": 0}, "on_each_pair's_order": {"agree": 1, "disagree": 0}, "mean_difference": 3.2, "mean_absolute_difference_as_percent_of_the_mean_size": 8.0, "mean_absolute_difference_in_changes_between_members_as_percent_of_their_mean_size": 11.5}, "ωB97M-V in C-PCM against ωB97M-V": {"on_each_member's_sign": {"agree": 2, "disagree": 0}, "on_each_pair's_order": {"agree": 1, "disagree": 0}, "mean_difference": 4.6, "mean_absolute_difference_as_percent_of_the_mean_size": 18.2, "mean_absolute_difference_in_changes_between_members_as_percent_of_their_mean_size": 280.8}}}, {"quantity": "the path's highest free energy above the separate reactants at 25 °C, in kJ/mol", "methods_and_checks": ["Each cluster is a free molecule, whose name gives the bond that breaks after a dash, or as atoms 1 and 2 of its SMILES, and one step's rate isn't a film's etch rate. The functionals' values are def2-TZVPD single points by PySCF 2.15.1, in SMD water unless another continuum is named, on B3LYP-D4's structures, which a learned potential proposed, and with B3LYP-D4's vibrations. Any CCSD(T) is Psi4 1.11's DLPNO, with MP2's correction to the basis limit and ωB97M-V's solvation. The separate reactants are the cluster alone, and the etchant with its waters, each at 1 mol/L but for water, which is pure. Every method's barrier is along the path whose top is the lowest found by ωB97M-V, though it may start from a minimum beside that path, and every method's highest free energy is on that same path, which needn't be the lowest by the other methods. These calculations missed their check against measurements. ωB97M-V's barriers are 13 kJ/mol (17%) off on average for molecules in water, and order 49 of 53 clearly different pairs rightly, but its differences are about as far off as the measured ones are large. Against films' etch rates it's 27 kJ/mol (30%) off for Si, Ge and their compounds, and 44 (54%) too low for metals' oxides. It orders only 24 of 35 clear pairs of films rightly, and wrongly makes nitride faster than silica in dilute HF, and Ge slower than Si in H₂O₂."], "members": [{"member": "SiF₃–NHSiH₃", "ωB97M-V": 22.2, "PBE0-D3(BJ)": 21.5, "r²SCAN-D4": 21.2, "LC-ωPBE-D3(BJ)": 27.2, "CCSD(T)": 27.8, "ωB97M-V in C-PCM": 16.1}, {"member": "SiF₃–N(SiH₃)₂", "ωB97M-V": 39.1, "PBE0-D3(BJ)": 39.3, "r²SCAN-D4": 37.8, "LC-ωPBE-D3(BJ)": 41.9, "ωB97M-V in C-PCM": 44.4}], "agreement": {"margin": 4.0, "all methods": {"on_each_member's_sign": {"agree": 2, "disagree": 0}, "on_each_pair's_order": {"agree": 1, "disagree": 0}}, "PBE0-D3(BJ) against ωB97M-V": {"on_each_member's_sign": {"agree": 2, "disagree": 0}, "on_each_pair's_order": {"agree": 1, "disagree": 0}, "mean_difference": -0.25, "mean_absolute_difference_as_percent_of_the_mean_size": 1.5, "mean_absolute_difference_in_changes_between_members_as_percent_of_their_mean_size": 5.3}, "r²SCAN-D4 against ωB97M-V": {"on_each_member's_sign": {"agree": 2, "disagree": 0}, "on_each_pair's_order": {"agree": 1, "disagree": 0}, "mean_difference": -1.15, "mean_absolute_difference_as_percent_of_the_mean_size": 3.8, "mean_absolute_difference_in_changes_between_members_as_percent_of_their_mean_size": 1.8}, "LC-ωPBE-D3(BJ) against ωB97M-V": {"on_each_member's_sign": {"agree": 2, "disagree": 0}, "on_each_pair's_order": {"agree": 1, "disagree": 0}, "mean_difference": 3.9, "mean_absolute_difference_as_percent_of_the_mean_size": 12.7, "mean_absolute_difference_in_changes_between_members_as_percent_of_their_mean_size": 13.0}, "ωB97M-V in C-PCM against ωB97M-V": {"on_each_member's_sign": {"agree": 2, "disagree": 0}, "on_each_pair's_order": {"agree": 1, "disagree": 0}, "mean_difference": -0.4, "mean_absolute_difference_as_percent_of_the_mean_size": 18.6, "mean_absolute_difference_in_changes_between_members_as_percent_of_their_mean_size": 67.5}}}]}